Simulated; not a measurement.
{"formula": "Na2ZnSi2S6", "space_group": "Cc", "property": "Bader charges", "method": {"name": "r²SCAN, with Bader's analysis of the density", "program": "our DFT code", "known_error": "In our tests on over 100 crystals, our DFT code's and VASP's mean charges of an element differed by 0.01 e in the median, and by about 0.3 e at most, in perchlorates, where our DFT code's match a calculation with all the electrons."}, "notes": ["Sites are numbered by element in the order of the structure's list, and are given only where an element's atoms differ by 0.05 e or more.", "A Bader charge is not an oxidation state: in a salt it's usually smaller, and in an alloy it also counts how the atoms share the space.", "Our own script averages the atoms' charges, and gives any maximum of the density on a bond between two like atoms of a non-metal or metalloid to those atoms.", "The remaining notes are on the crystal's structure and ground state.", "The gap in r²SCAN is typically 20 to 30% too narrow, by our tests."], "values": {"mean_charges_e": {"Na": 0.88, "Zn": 0.96, "Si": 2.69, "S": -1.35}, "charges_of_unlike_sites_e": {"S1": -1.3, "S2": -1.41, "S3": -1.32, "S4": -1.34, "S5": -1.3, "S6": -1.44}, "mean_basin_volumes_Å3": {"Na": 10.4, "Zn": 13.0, "Si": 5.7, "S": 33.4}}, "structure": {"cell": {"a": 7.268, "b": 12.15, "c": 11.339, "beta": 100.98}, "sites": [["Na", "4a", 0, 0.0073, 0], ["Na", "4a", 0.1123, 0.3, 0.6345], ["Zn", "4a", 0.1676, 0.2439, 0.2922], ["Si", "4a", 0.0407, 0.3599, 0.0178], ["Si", "4a", 0.3714, 0.0236, 0.7666], ["S", "4a", 0.1158, 0.054, 0.2745], ["S", "4a", 0.1165, 0.4316, 0.8584], ["S", "4a", 0.2905, 0.3304, 0.1389], ["S", "4a", 0.3654, 0.2778, 0.4775], ["S", "4a", 0.3745, 0.1883, 0.8167], ["S", "4a", 0.3967, -0.0005, 0.0802]], "relaxed_in": "r²SCAN", "starting_structure": "a guess, made by putting other elements into another crystal's structure, and relaxing or resizing it with learned potentials"}, "ground_state": {"method": "r²SCAN", "program": "our DFT code", "energy_above_hull_meV_per_atom": 3, "magnetic_order": "none"}, "run_times": {"this_property": ["Our DFT code, r²SCAN single point with Bader charges (22 atoms, 81 k-points): 24 s on 16 vCPUs (Intel Xeon)."]}}